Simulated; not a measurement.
{"formula": "La3Y5O12", "space_group": "P1", "property": "dielectric response", "method": {"name": "r²SCAN perturbation theory, at 0 K", "program": "dft", "known_error": "In our tests against measurements, in r²SCAN, electronic permittivities of main-group and closed-shell compounds were typically 4% too high (65 crystals), and static ones under 20 were 4% off (85, mostly measured at room temperature)."}, "notes": ["The indices and the reflectance, at normal incidence, hold well below the gap and above the vibrations, and the polarisability is by Clausius and Mossotti's relation. A single permittivity is a mean over directions, and the single index and the reflectance follow from the mean electronic permittivity. The principal indices are listed lowest first, and the birefringence is their spread.", "Tensors have x along a and y in the plane of a and b, and a Born tensor is that of the atom at its site's listed position, with a row for each direction of the field. An element's sites are numbered in the structure's order.", "The listed frequencies are harmonic, at Γ and transverse, with each degenerate set given once. Stability away from Γ wasn't calculated.", "The static permittivity is for a cell that keeps its shape, so it leaves out any part from a piezoelectric strain.", "The remaining notes are on the crystal's structure and ground state.", "The gap in r²SCAN is typically 20 to 30% too narrow, by our tests."], "values": {"static_permittivity": 14.8, "electronic_permittivity": 3.87, "ionic_permittivity": 10.9, "refractive_index": 1.97, "principal_refractive_indices": [1.965, 1.968, 1.969], "birefringence": 0.004, "reflectance_below_the_gap": 0.106, "electronic_polarisability_Å3_per_formula_unit": 37.8, "static_permittivity_tensor": [[14.6, 0, 0.1], [0, 14.7, 0], [0.1, 0, 14.9]], "electronic_permittivity_tensor": [[3.87, 0, 0], [0, 3.87, 0], [0, 0, 3.88]], "born_charges_e": [{"site": "La1", "mean": 3.95, "tensor": [[3.61, -0.26, -0.1], [-0.26, 4.18, -0.4], [-0.1, -0.38, 4.06]]}, {"site": "La2", "mean": 3.97, "tensor": [[3.7, 0.19, -0.16], [0.15, 3.81, 0.11], [-0.09, 0.08, 4.41]]}, {"site": "La3", "mean": 3.97, "tensor": [[3.71, 0.07, 0.22], [0.04, 4.32, 0.23], [0.19, 0.22, 3.87]]}, {"site": "La4", "mean": 3.93, "tensor": [[3.64, 0.07, 0.2], [0.08, 4.36, 0.2], [0.17, 0.18, 3.79]]}, {"site": "La5", "mean": 3.95, "tensor": [[4.26, 0.01, 0.33], [0.02, 3.48, 0.22], [0.34, 0.21, 4.11]]}, {"site": "La6", "mean": 3.96, "tensor": [[4.21, 0.22, -0.16], [0.26, 3.83, -0.27], [-0.16, -0.24, 3.85]]}, {"site": "Y1", "mean": 3.63, "tensor": [[3.89, 0.01, 0.32], [-0.04, 3.35, 0.05], [0.3, 0.06, 3.64]]}, {"site": "Y2", "mean": 3.78, "tensor": [[2.85, -0.06, 0.02], [-0.04, 4.28, -0.01], [0.02, 0.08, 4.19]]}, {"site": "Y3", "mean": 3.8, "tensor": [[4.13, 0.44, 0.02], [0.43, 3.0, -0.07], [-0.1, -0.06, 4.26]]}, {"site": "Y4", "mean": 3.61, "tensor": [[3.39, 0.03, -0.21], [0.02, 3.42, 0.17], [-0.19, 0.15, 4.01]]}, {"site": "Y5", "mean": 3.62, "tensor": [[3.39, -0.17, 0], [-0.11, 3.77, -0.32], [0.07, -0.35, 3.71]]}, {"site": "Y6", "mean": 3.61, "tensor": [[3.8, -0.28, -0.19], [-0.28, 3.62, 0.15], [-0.22, 0.17, 3.41]]}, {"site": "Y7", "mean": 3.6, "tensor": [[3.9, 0.3, -0.17], [0.27, 3.47, -0.22], [-0.15, -0.18, 3.45]]}, {"site": "Y8", "mean": 3.81, "tensor": [[4.12, -0.18, -0.46], [-0.28, 3.96, -0.54], [-0.36, -0.56, 3.34]]}, {"site": "Y9", "mean": 3.79, "tensor": [[4.09, -0.25, 0.38], [-0.13, 3.88, 0.62], [0.39, 0.58, 3.39]]}, {"site": "Y10", "mean": 3.63, "tensor": [[3.88, -0.27, -0.05], [-0.25, 3.71, 0.04], [-0.13, 0.05, 3.3]]}, {"site": "O1", "mean": -2.55, "tensor": [[-2.45, 0, -0.3], [0.01, -2.37, -0.09], [-0.29, -0.02, -2.82]]}, {"site": "O2", "mean": -2.61, "tensor": [[-2.56, 0.29, 0.08], [0.25, -2.83, -0.31], [0.08, -0.27, -2.44]]}, {"site": "O3", "mean": -2.48, "tensor": [[-2.32, 0.01, -0.02], [-0.09, -2.86, 0.08], [0.03, 0.04, -2.26]]}, {"site": "O4", "mean": -2.5, "tensor": [[-2.81, 0.12, 0.32], [0.09, -2.38, 0.02], [0.23, 0.04, -2.32]]}, {"site": "O5", "mean": -2.48, "tensor": [[-2.77, -0.26, -0.09], [-0.17, -2.39, -0.01], [-0.04, -0.03, -2.27]]}, {"site": "O6", "mean": -2.62, "tensor": [[-2.63, 0.25, -0.14], [0.29, -2.78, 0.2], [-0.1, 0.18, -2.45]]}, {"site": "O7", "mean": -2.53, "tensor": [[-2.52, 0.28, -0.02], [0.37, -2.7, 0.27], [-0.02, 0.26, -2.36]]}, {"site": "O8", "mean": -2.61, "tensor": [[-2.9, 0.09, 0.31], [0.13, -2.45, 0.03], [0.25, 0.03, -2.46]]}, {"site": "O9", "mean": -2.5, "tensor": [[-2.74, -0.23, -0.03], [-0.16, -2.47, 0.01], [0.02, -0.02, -2.3]]}, {"site": "O10", "mean": -2.48, "tensor": [[-2.29, -0.03, 0], [-0.11, -2.85, 0.02], [0.01, -0.02, -2.31]]}, {"site": "O11", "mean": -2.53, "tensor": [[-2.52, -0.06, -0.3], [-0.06, -2.15, -0.1], [-0.28, -0.05, -2.93]]}, {"site": "O12", "mean": -2.44, "tensor": [[-2.42, 0.21, 0.13], [0.24, -2.64, -0.25], [0.09, -0.15, -2.25]]}, {"site": "O13", "mean": -2.51, "tensor": [[-2.87, 0.23, -0.23], [0.14, -2.32, -0.03], [-0.24, -0.03, -2.35]]}, {"site": "O14", "mean": -2.5, "tensor": [[-2.52, -0.08, 0.23], [-0.13, -2.22, 0.05], [0.27, -0.02, -2.78]]}, {"site": "O15", "mean": -2.5, "tensor": [[-2.46, -0.21, 0.12], [-0.19, -2.59, 0.12], [0.12, 0.22, -2.45]]}, {"site": "O16", "mean": -2.49, "tensor": [[-2.46, -0.17, -0.11], [-0.2, -2.61, -0.18], [-0.18, -0.24, -2.39]]}, {"site": "O17", "mean": -2.59, "tensor": [[-2.21, 0.04, 0.04], [0.05, -2.62, -0.28], [0.05, -0.32, -2.95]]}, {"site": "O18", "mean": -2.52, "tensor": [[-2.18, 0.06, -0.02], [0.05, -2.48, 0.32], [-0.04, 0.28, -2.91]]}, {"site": "O19", "mean": -2.47, "tensor": [[-2.41, 0.02, 0], [0.04, -2.33, 0.27], [-0.09, 0.22, -2.66]]}, {"site": "O20", "mean": -2.57, "tensor": [[-2.52, -0.26, -0.17], [-0.24, -2.64, -0.26], [-0.25, -0.28, -2.54]]}, {"site": "O21", "mean": -2.44, "tensor": [[-2.21, -0.04, 0.02], [0.02, -2.39, -0.24], [0.1, -0.27, -2.71]]}, {"site": "O22", "mean": -2.59, "tensor": [[-2.61, -0.09, 0.22], [-0.11, -2.25, 0.03], [0.29, 0.02, -2.91]]}, {"site": "O23", "mean": -2.54, "tensor": [[-2.77, 0.17, -0.19], [0.1, -2.42, 0.08], [-0.13, 0.07, -2.44]]}, {"site": "O24", "mean": -2.56, "tensor": [[-2.45, -0.22, 0.17], [-0.23, -2.71, 0.28], [0.17, 0.35, -2.53]]}], "infrared_active_frequencies_cm-1": [87, 91, 95, 100, 102, 105, 107, 109, 111, 113, 119, 125, 127, 134, 136, 141, 143, 146, 147, 150, 153, 155, 159, 162, 166, 168, 170, 177, 177, 187, 193, 199, 199, 204, 207, 212, 215, 216, 217, 221, 223, 224, 250, 252, 259, 263, 266, 270, 275, 277, 279, 281, 284, 286, 288, 290, 290, 293, 297, 298, 299, 300, 304, 305, 309, 312, 316, 318, 318, 320, 321, 322, 324, 326, 333, 335, 337, 340, 342, 344, 347, 354, 361, 363, 371, 373, 375, 382, 386, 390, 394, 400, 401, 404, 410, 412, 416, 426, 429, 440, 441, 445, 492, 494, 503, 508, 529, 529, 532, 533, 540, 542, 558, 559, 560, 562, 567], "permittivity_that_each_adds": [0.0, 0.0, 0.01, 0.0, 0.01, 0.01, 0.02, 0.0, 0.0, 0.01, 0.0, 0.03, 0.02, 0.02, 0.08, 0.01, 0.02, 0.01, 0.0, 0.02, 0.01, 0.0, 0.03, 0.03, 0.0, 0.01, 0.04, 0.02, 0.01, 0.01, 0.07, 0.08, 0.02, 0.03, 0.06, 0.03, 0.05, 0.02, 0.04, 0.03, 0.03, 0.07, 0.14, 1.01, 0.39, 0.3, 0.08, 0.78, 0.6, 0.43, 0.02, 0.04, 0.93, 0.03, 0.83, 0.01, 0.04, 0.05, 0.04, 0.17, 0.22, 0.04, 0.13, 0.11, 0.25, 0.08, 0.01, 0.08, 0.45, 0.48, 0.19, 0.65, 0.06, 0.55, 0.19, 0.08, 0.01, 0.04, 0.01, 0.13, 0.02, 0.01, 0.01, 0.01, 0.03, 0.01, 0.02, 0.02, 0.02, 0.0, 0.0, 0.01, 0.0, 0.0, 0.01, 0.0, 0.05, 0.01, 0.0, 0.0, 0.0, 0.0, 0.0, 0.0, 0.0, 0.0, 0.02, 0.02, 0.01, 0.01, 0.0, 0.0, 0.0, 0.0, 0.0, 0.0, 0.0], "other_optical_frequencies_cm-1": [], "highest_polar_longitudinal_frequency_cm-1": 590}, "structure": {"cell": {"a": 9.408, "b": 9.441, "c": 9.445, "alpha": 109.57, "beta": 109.27, "gamma": 109.32}, "sites": [["La", "1a", 0, 0, 0], ["La", "1a", 0.0273, 0.7492, 0.2207], ["La", "1a", 0.2251, 0.9698, 0.6977], ["La", "1a", 0.2866, 0.4686, 0.254], ["La", "1a", 0.5058, 0.9419, 0.4379], ["La", "1a", 0.7777, 0.4645, 0.7449], ["Y", "1a", 0.0022, 0.4958, 0.5035], ["Y", "1a", 0.2469, 0.2236, 0.4767], ["Y", "1a", 0.2548, 0.7129, 0.9662], ["Y", "1a", 0.468, 0.6835, 0.724], ["Y", "1a", 0.5, 0.4378, 0.9396], ["Y", "1a", 0.5421, 0.2554, 0.2214], ["Y", "1a", 0.7157, 0.9709, 0.1839], ["Y", "1a", 0.7513, 0.2195, 0.9732], ["Y", "1a", 0.7532, 0.7172, 0.4664], ["Y", "1a", 0.9682, 0.1847, 0.7167], ["O", "1a", 0.0151, 0.2586, 0.9928], ["O", "1a", 0.022, 0.7472, 0.9556], ["O", "1a", 0.0258, 0.4427, 0.7256], ["O", "1a", 0.2104, 0.4478, 0.4688], ["O", "1a", 0.2231, 0.2382, 0.7197], ["O", "1a", 0.2451, 0.6814, 0.1925], ["O", "1a", 0.2619, 0.7468, 0.7418], ["O", "1a", 0.2917, 0.0027, 0.4836], ["O", "1a", 0.2969, 0.2114, 0.246], ["O", "1a", 0.4805, 0.9882, 0.1924], ["O", "1a", 0.4921, 0.1882, 0.9511], ["O", "1a", 0.4953, 0.6878, 0.9842], ["O", "1a", 0.5096, 0.4567, 0.701], ["O", "1a", 0.5253, 0.4937, 0.2019], ["O", "1a", 0.5347, 0.7277, 0.5227], ["O", "1a", 0.7065, 0.9496, 0.9294], ["O", "1a", 0.7193, 0.1854, 0.7108], ["O", "1a", 0.7424, 0.4787, 0.4911], ["O", "1a", 0.7683, 0.9591, 0.4349], ["O", "1a", 0.7707, 0.4805, 0.0073], ["O", "1a", 0.798, 0.2522, 0.2419], ["O", "1a", 0.9768, 0.9456, 0.7268], ["O", "1a", 0.98, 0.9919, 0.2482], ["O", "1a", 0.9807, 0.6994, 0.435]], "relaxed_in": "r²SCAN", "starting_structure": "a guess, made by putting other elements into another crystal's structure, and relaxing or resizing it with learned potentials"}, "ground_state": {"method": "r²SCAN", "program": "dft", "energy_above_hull_meV_per_atom": 26, "magnetic_order": "none"}, "notes_on_the_results": {"notes": ["Of the 10.9 that the ions add to the mean permittivity, 1.01 comes from the vibration at 252 cm⁻¹ (kinetic energy 75% O and 21% Y) and 0.93 from that at 284 cm⁻¹ (81% O and 16% Y). The lowest vibration that adds 0.1 or more is at 250 cm⁻¹ (83% O and 12% Y), and adds 0.14. The polar vibrations' mean frequency, weighted by what each adds and taken over inverse squares, is 271 cm⁻¹. That leaves out those under 125 cm⁻¹, which together add only 0.07.", "The lowest optical vibration's kinetic energy is 75% La and 20% Y, and the highest one's 96% O."]}, "run_times": {"this_property": ["r²SCAN DFPT Γ-point phonons, permittivity and Born charges with their ground state (40 atoms, 3×3×3 k-mesh, further k-points of its own for the field's response): 6.9 min on 16 vCPUs (AMD EPYC)."]}}